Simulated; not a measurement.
{"material": "Fddd Sc₂Te₃(001) on I4mm Pb₂ZrTiO₆(100) [perovskite (110)]", "family": "junctions of semiconductors and insulators", "design": {"substrate": "Pb2ZrTiO6", "film": "Sc2Te3", "fit": 1}, "method": "One abrupt interface between two stoichiometric slabs in vacuum, at 0 K, with the film strained to the substrate. Indices are on the axes of each space group's standard setting. Each crystal was relaxed beforehand in r²SCAN+rVV10 in VASP. The learned potential PET-MAD ranked its faces and endings, and with D3 chose the arrangement, and but for magnetic metals and some other magnets set the film's thinning and inner displacements and each slab's far face, which DFT holds as they are. r²SCAN+rVV10 in our DFT code (PAW, 480 eV, dipole correction) relaxed up to 6 Å on each side of the interface, and the same atoms of each slab alone, for up to three pairs of endings. The values are those of the pair with the highest work of separation less the cost of its two cuts, which is the potential's less what the bare slabs gain in DFT. That pair's bare substrate is then looked up in a table, made once beforehand, of the slabs that this library's calculations relaxed for the same cut of that face. The lowest in the same cell and on the same k-mesh is taken, unless one on another mesh, or in a smaller cell that tiles this one, is clearly lower. Any with more paired anions is passed over. The table's slab is run as it stands, in this cell and on this k-mesh, and here it's 0.21 J/m² lower than the search's own. So the work of separation, the substrate's bare levels and the dipole are that slab's. The bare film is the search's own, and may not be its lowest. The field that carries the joined cell's band edges to the interface is still fitted with the search's own slab. Band edges are those of the unstrained bulk crystals in HSE06, plus any spin–orbit shift, lined up by the atoms' potentials in each slab's middle, and followed to the interface along any field there. The spin–orbit shifts of Pb₂ZrTiO₆ and Sc₂Te₃ are HSE06's own, on that build. They're how far the whole zone's edges move, against the mean potential, when the coupling is turned on.", "check_against_measurements": {"summary": "The valence offsets were compared with published measurements on 103 pairs, whatever face was measured, and the conduction offsets on 40, many of them derived from measured gaps. They were 0.91 and 0.93 eV off (root mean square). Half of the valence offsets were within 0.38 eV, but 19 missed by over 1 eV, and the worst by 3.9 eV. Sorted afterwards, those with a face that is said to be made neutral by a partly filled plane, or with a warning of a field, did no better than predicting no change, and those with a gap of over 6 eV were about 1.2 eV off. The work and the dipole are unchecked. About a fifth of the library was added after this comparison: most of its magnets, ordered alloys and semimetals, every crystal of over 24 atoms, and those with Pr, Nd or a noble gas.", "properties": {"valence offset": {"bar": "missed, with a mean error in a change of 0.92 eV, against a bar of 0.35 and 1.76 for predicting no change", "least_change_taken_as_resolved": "0.95 eV"}, "conduction offset": {"bar": "missed, with a mean error in a change of 0.70 eV, against a bar of 0.35 and 1.42 for predicting no change", "least_change_taken_as_resolved": "0.95 eV"}}}, "known_limit": "Our DFT code often warns that a k-mesh, which is shifted off Γ, lacks the crystal's symmetry. For 107 bulk crystals with that warning, the HSE06 gaps were within 0.1 eV of VASP's. Its effect on the slabs is untested.", "warnings": ["Pb₂ZrTiO₆ is a small ordered cell, which stands for a crystal whose mixed atoms are usually disordered. Its gap and band edges may differ from a random one's by a few tenths of an eV.", "Nothing tests how far the two crystals would react in time, or whether this interface could be grown. Other faces, endings or oxygen contents can give very different values."], "caution": "Some of these results are doubtful; see the notes after them.", "substrate": {"formula": "Pb2ZrTiO6", "space_group": "I4mm", "lattice_lengths_A": [5.683, 5.683, 8.287], "face": "(100)", "cells_in_the_ending": 1, "outer_planes_before_relaxing": "O₂, Pb₂ZrTiO₂ at 1.5 Å, O₄ at 2.9 Å (the cut goes through a plane of O₄, and leaves it partly filled, with O₂)", "on_the_relaxed_bare_face": "each element's outermost atom lies at a depth of 0.0 Å for Pb, 0.5 Å for O, 1.9 Å for Zr and 2.3 Å for Ti", "hse06_gap_eV": 3.11, "r2scan_rvv10_gap_without_spin_orbit_coupling_eV": 2.58, "spin_orbit_coupling_included": true, "bare_ionisation_energy_eV": 5.48, "bare_electron_affinity_eV": 2.36}, "film": {"formula": "Sc2Te3", "space_group": "Fddd", "lattice_lengths_A": [8.261, 11.688, 24.725], "face": "(001)", "cells_in_the_ending": 1, "outer_planes_before_relaxing": "ScTe₂, Sc₂Te₂ at 2.1 Å", "on_the_relaxed_bare_face": "each element's outermost atom lies at a depth of 0.0 Å for Te and 0.5 Å for Sc", "note": "The lattice lengths are the unstrained crystal's, and the bare levels the strained film's.", "hse06_gap_eV": 0.27, "r2scan_rvv10_gap_without_spin_orbit_coupling_eV": 0.25, "spin_orbit_coupling_included": true, "bare_ionisation_energy_eV": 4.67, "bare_electron_affinity_eV": 4.4}, "fit": "2 cells of Sc₂Te₃(001) on 2 of Pb₂ZrTiO₆(100), with [100] along [001], in 94.2 Å² and 220 atoms; the film is strained by +0.3% and −2.8% in the plane and +0.5% along its normal", "values": {"valence_offset_eV": 2.7, "conduction_offset_eV": -0.15, "work_of_separation_J_per_m2": 1.12, "shortest_distance_across_A": 1.91, "interface_dipole_eV": 1.89, "alignment": "between types I and II, as the two conduction edges are nearly level"}, "standard_errors": {}, "definitions": {"valence_offset_eV": "The film's valence edge less the substrate's.", "conduction_offset_eV": "The film's conduction edge less the substrate's.", "work_of_separation_J_per_m2": "The energy to part the interface into two relaxed slabs, with the film still strained.", "shortest_distance_across_A": "The shortest distance between an atom of the substrate and one of the film.", "interface_dipole_eV": "How far joining raises the film's levels against the substrate's, from where a common vacuum level puts them."}, "search": ["the learned potential PET-MAD, with D3's dispersion, relaxed 32 placings, and has a work of separation of 1.30 J/m² for this one, against its own bare slabs", "Pb₂ZrTiO₆ ends, before relaxing and in one cell of its face, in O₂, Pb₂ZrTiO₂ at 1.5 Å, O₄ at 2.9 Å (the cut goes through a plane of O₄, and leaves it partly filled, with O₂)", "Sc₂Te₃ ends, before relaxing and in one cell of its face, in ScTe₂, Sc₂Te₂ at 2.1 Å", "Pb₂ZrTiO₆'s indices are on its ordered cell's axes, and its (100) is the (110) face of its parent perovskite"], "other_endings": [], "bonding": "shortest distance across 1.91 Å (Sc–O, the film's atom first); contacts within 1.17 times their covalent radii and 0.7 Å of both atoms' shortest: Sc–O 3.2 per nm² at 1.91–1.98 Å, Te–Pb 1.1 per nm² at 3.21 Å, Te–Zr 2.1 per nm² at 3.25–3.27 Å, Te–Ti 2.1 per nm² at 3.31–3.38 Å", "structure": {"cell_A": [[0.0, 8.287, 0.0], [-11.366, 0.0, 0.0], [0.0, 0.0, 57.6]], "symbols": "O O Pb Pb Zr Ti O O O O O O Pb Pb Zr Ti O O O O O O Pb Pb Zr Ti O O O O O O Pb Pb Zr Ti O O O O O O Pb Pb Zr Ti O O O O O O Pb Pb Zr Ti O O O O O O Pb Pb Zr Ti O O O O O O Pb Pb Zr Ti O O O O O O Pb Pb Zr Ti O O O O O O Pb Pb Zr Ti O O O O O O Pb Pb Zr Ti O O O O O O Pb Pb Zr Ti O O O O O O Pb Pb Zr Ti O O O O O O Pb Pb Zr Ti O O O O Te Te Sc Sc Te Te Sc Sc Te Te Te Te Sc Sc Te Te Sc Sc Te Te Te Te Sc Sc Te Te Sc Sc Te Te Te Te Sc Sc Te Te Sc Sc Te Te Te Te Sc Sc Te Te Sc Sc Te Te Te Te Sc Sc Te Te Sc Sc Te Te Te Te Sc Sc Te Te Sc Sc Te Te Te Te Sc Sc Te Te Sc Sc Te Te", "substrate_atoms": 140, "positions_from_the_learned_potential_A": [[-3.87, 6.65, 6.99], [-1.33, 2.4, 6.95], [-2.9, 0.2, 7.95], [-2.56, 4.22, 7.67], [-11.12, 6.49, 8.12], [-0.09, 2.33, 8.21], [-5.88, 4.53, 8.08], [-11.07, 0.46, 8.18], [-1.11, 2.46, 9.71], [-3.96, 2.71, 9.06], [-4.41, 6.54, 9.76], [-1.64, 6.8, 9.32], [-0.1, 4.3, 11.01], [-11.21, 0.11, 10.96], [-2.87, 2.4, 10.81], [-2.76, 6.5, 10.81], [-3.03, 0.43, 10.78], [-2.65, 4.66, 10.89], [-4.22, 6.78, 12.26], [-1.46, 6.78, 12.26], [-1.38, 2.64, 12.35], [-4.3, 2.64, 12.35], [-2.84, 0.07, 13.72], [-2.84, 4.21, 13.72], [-0.0, 6.49, 13.72], [-0.0, 2.36, 13.72], [-5.68, 4.54, 13.72], [-0.0, 0.53, 13.72], [-1.38, 2.64, 15.1], [-4.3, 2.64, 15.1], [-4.22, 6.78, 15.19], [-1.46, 6.78, 15.19], [-0.0, 4.21, 16.57], [-0.0, 0.07, 16.57], [-2.84, 2.35, 16.57], [-2.84, 6.51, 16.57], [-2.84, 0.39, 16.57], [-2.84, 4.67, 16.57], [-4.22, 6.78, 17.95], [-1.46, 6.78, 17.95], [-1.38, 2.64, 18.03], [-4.3, 2.64, 18.03], [-2.84, 0.07, 19.41], [-2.84, 4.21, 19.41], [-0.0, 6.49, 19.41], [-0.0, 2.36, 19.41], [-5.68, 4.54, 19.41], [-0.0, 0.53, 19.41], [-1.38, 2.64, 20.79], [-4.3, 2.64, 20.79], [-4.2, 6.8, 20.84], [-1.48, 6.7, 20.92], [-11.13, 4.38, 22.09], [-11.09, 0.17, 22.18], [-2.78, 2.45, 22.27], [-2.81, 6.46, 22.26], [-2.87, 0.44, 22.35], [-3.03, 4.64, 22.21], [-4.39, 6.78, 23.52], [-1.7, 6.56, 23.8], [-1.79, 2.61, 24.07], [-4.62, 2.51, 23.4], [-2.62, 0.27, 24.8], [-3.1, 4.09, 25.64], [-11.36, 6.4, 24.98], [-5.71, 2.32, 24.83], [-5.43, 4.57, 25.12], [-0.18, 0.43, 24.83], [-4.35, 2.25, 26.13], [-9.92, 6.84, 26.35], [-9.55, 6.65, 6.99], [-7.01, 2.4, 6.95], [-8.59, 0.2, 7.95], [-8.25, 4.22, 7.67], [-5.44, 6.49, 8.12], [-5.77, 2.33, 8.21], [-0.2, 4.53, 8.08], [-5.39, 0.46, 8.18], [-6.79, 2.46, 9.71], [-9.64, 2.71, 9.06], [-10.09, 6.54, 9.76], [-7.32, 6.8, 9.32], [-5.78, 4.3, 11.01], [-5.52, 0.11, 10.96], [-8.56, 2.4, 10.81], [-8.44, 6.5, 10.81], [-8.71, 0.43, 10.78], [-8.34, 4.66, 10.89], [-9.9, 6.78, 12.26], [-7.15, 6.78, 12.26], [-7.06, 2.64, 12.35], [-9.99, 2.64, 12.35], [-8.52, 0.07, 13.72], [-8.52, 4.21, 13.72], [-5.68, 6.49, 13.72], [-5.68, 2.36, 13.72], [-11.37, 4.54, 13.72], [-5.68, 0.53, 13.72], [-7.06, 2.64, 15.1], [-9.99, 2.64, 15.1], [-9.9, 6.78, 15.19], [-7.15, 6.78, 15.19], [-5.68, 4.21, 16.57], [-5.68, 0.07, 16.57], [-8.52, 2.35, 16.57], [-8.52, 6.51, 16.57], [-8.52, 0.39, 16.57], [-8.52, 4.67, 16.57], [-9.9, 6.78, 17.95], [-7.15, 6.78, 17.95], [-7.06, 2.64, 18.03], [-9.99, 2.64, 18.03], [-8.52, 0.07, 19.41], [-8.52, 4.21, 19.41], [-5.68, 6.49, 19.41], [-5.68, 2.36, 19.41], [-11.37, 4.54, 19.41], [-5.68, 0.53, 19.41], [-7.06, 2.64, 20.79], [-9.99, 2.64, 20.79], [-9.87, 6.8, 20.81], [-7.11, 6.72, 20.95], [-5.54, 4.38, 22.13], [-5.5, 0.17, 22.19], [-8.48, 2.39, 22.28], [-8.43, 6.49, 22.36], [-8.58, 0.4, 22.33], [-8.69, 4.64, 22.2], [-10.1, 6.65, 23.46], [-7.33, 6.52, 23.83], [-7.45, 2.77, 24.04], [-10.31, 2.48, 23.38], [-8.66, 0.36, 25.41], [-8.69, 4.19, 25.48], [-5.62, 6.58, 25.08], [-11.3, 2.33, 24.91], [-11.26, 4.43, 25.04], [-6.04, 0.54, 24.75], [-9.88, 2.32, 26.04], [-4.47, 7.47, 26.5], [-9.93, 3.97, 50.65], [-4.45, 3.96, 50.65], [-7.19, 3.97, 50.1], [-4.35, 1.9, 48.6], [-7.18, 1.79, 48.38], [-7.2, 6.15, 48.38], [-4.35, 6.04, 48.6], [-7.19, 3.97, 46.37], [-4.31, 3.99, 46.47], [-10.06, 3.95, 46.46], [-7.24, 6.03, 44.37], [-7.14, 1.9, 44.37], [-4.35, 6.04, 44.37], [-7.19, 3.97, 42.32], [-10.03, 3.98, 42.31], [-4.35, 3.95, 42.31], [-7.19, 8.11, 42.3], [-4.35, 6.04, 40.25], [-7.14, 1.89, 40.24], [-7.23, 6.05, 40.24], [-4.4, 3.97, 38.16], [-9.98, 3.96, 38.16], [-1.5, 3.97, 38.15], [-10.03, 1.89, 36.11], [-7.19, 6.03, 36.09], [-7.19, 1.91, 36.09], [-10.03, 6.04, 36.08], [-7.19, 8.11, 34.04], [-9.98, 3.97, 34.03], [-4.4, 3.96, 34.03], [-7.23, 1.9, 31.99], [-7.15, 6.01, 31.99], [-10.04, 6.02, 31.97], [-7.16, 8.11, 29.97], [-4.36, 3.83, 29.77], [-10.02, 3.95, 29.87], [-7.14, 3.94, 29.9], [-4.41, 0.84, 27.52], [-7.13, 6.04, 27.9], [-7.18, 1.82, 27.83], [-4.25, 8.12, 50.65], [-10.14, 8.1, 50.65], [-1.51, 8.11, 50.1], [-10.03, 6.04, 48.6], [-1.5, 5.93, 48.38], [-1.52, 2.01, 48.38], [-10.03, 1.9, 48.6], [-1.51, 8.11, 46.37], [-10.0, 8.13, 46.47], [-4.38, 8.09, 46.46], [-1.56, 1.89, 44.37], [-1.46, 6.05, 44.37], [-10.03, 1.9, 44.37], [-1.51, 8.11, 42.32], [-4.35, 8.13, 42.31], [-10.03, 8.1, 42.31], [-1.51, 3.97, 42.3], [-10.03, 1.9, 40.25], [-1.46, 6.03, 40.24], [-1.55, 1.9, 40.24], [-10.08, 8.12, 38.16], [-4.3, 8.11, 38.16], [-7.19, 8.11, 38.15], [-4.35, 6.04, 36.11], [-1.5, 1.88, 36.09], [-1.51, 6.05, 36.09], [-4.35, 1.9, 36.08], [-1.51, 3.97, 34.04], [-4.3, 8.12, 34.03], [-10.08, 8.1, 34.03], [-1.54, 6.0, 31.93], [-1.46, 1.93, 31.95], [-4.34, 1.93, 31.92], [-1.55, 3.94, 29.83], [-10.04, 8.29, 30.09], [-4.34, 7.91, 30.16], [-1.54, 8.18, 29.91], [-10.04, 6.27, 28.18], [-1.51, 1.86, 27.78], [-1.55, 6.14, 27.8]], "relaxed_positions_A": [[-3.87, 6.65, 6.99], [-1.33, 2.4, 6.95], [-2.9, 0.2, 7.95], [-2.56, 4.22, 7.67], [-11.12, 6.49, 8.12], [-0.09, 2.33, 8.21], [-5.88, 4.53, 8.08], [-11.07, 0.46, 8.18], [-1.11, 2.46, 9.71], [-3.96, 2.71, 9.06], [-4.41, 6.54, 9.76], [-1.64, 6.8, 9.32], [-0.1, 4.3, 11.01], [-11.21, 0.11, 10.96], [-2.87, 2.4, 10.81], [-2.76, 6.5, 10.81], [-3.03, 0.43, 10.78], [-2.65, 4.66, 10.89], [-4.22, 6.78, 12.26], [-1.46, 6.78, 12.26], [-1.38, 2.64, 12.35], [-4.3, 2.64, 12.35], [-2.84, 0.07, 13.72], [-2.84, 4.21, 13.72], [0.0, 6.49, 13.72], [0.0, 2.36, 13.72], [-5.68, 4.54, 13.72], [0.0, 0.53, 13.72], [-1.38, 2.64, 15.1], [-4.3, 2.64, 15.1], [-4.22, 6.78, 15.19], [-1.46, 6.78, 15.19], [0.0, 4.21, 16.57], [0.0, 0.07, 16.57], [-2.84, 2.35, 16.57], [-2.84, 6.51, 16.57], [-2.84, 0.39, 16.57], [-2.84, 4.67, 16.57], [-4.22, 6.78, 17.95], [-1.46, 6.78, 17.95], [-1.38, 2.64, 18.03], [-4.3, 2.64, 18.03], [-2.84, 0.07, 19.41], [-2.84, 4.21, 19.41], [0.0, 6.49, 19.41], [0.0, 2.36, 19.41], [-5.68, 4.54, 19.41], [0.0, 0.53, 19.41], [-1.38, 2.64, 20.79], [-4.3, 2.64, 20.79], [-4.2, 6.8, 20.83], [-1.48, 6.72, 20.91], [-11.14, 4.39, 22.11], [-11.12, 0.17, 22.19], [-2.8, 2.44, 22.26], [-2.81, 6.47, 22.26], [-2.86, 0.43, 22.35], [-3.03, 4.65, 22.19], [-4.39, 6.76, 23.52], [-1.68, 6.56, 23.78], [-1.84, 2.6, 24.09], [-4.66, 2.5, 23.37], [-2.63, 0.27, 24.82], [-3.01, 4.05, 25.67], [-11.35, 6.41, 24.97], [-5.71, 2.35, 24.83], [-5.48, 4.53, 25.11], [-0.18, 0.43, 24.8], [-4.32, 2.22, 26.09], [-9.93, 6.83, 26.35], [-9.55, 6.65, 6.99], [-7.01, 2.4, 6.95], [-8.59, 0.2, 7.95], [-8.25, 4.22, 7.67], [-5.44, 6.49, 8.12], [-5.77, 2.33, 8.21], [-0.2, 4.53, 8.08], [-5.39, 0.46, 8.18], [-6.79, 2.46, 9.71], [-9.64, 2.71, 9.06], [-10.09, 6.54, 9.76], [-7.32, 6.8, 9.32], [-5.78, 4.3, 11.01], [-5.52, 0.11, 10.96], [-8.56, 2.4, 10.81], [-8.44, 6.5, 10.81], [-8.71, 0.43, 10.78], [-8.34, 4.66, 10.89], [-9.9, 6.78, 12.26], [-7.15, 6.78, 12.26], [-7.06, 2.64, 12.35], [-9.99, 2.64, 12.35], [-8.52, 0.07, 13.72], [-8.52, 4.21, 13.72], [-5.68, 6.49, 13.72], [-5.68, 2.36, 13.72], [-11.37, 4.54, 13.72], [-5.68, 0.53, 13.72], [-7.06, 2.64, 15.1], [-9.99, 2.64, 15.1], [-9.9, 6.78, 15.19], [-7.15, 6.78, 15.19], [-5.68, 4.21, 16.57], [-5.68, 0.07, 16.57], [-8.52, 2.35, 16.57], [-8.52, 6.51, 16.57], [-8.52, 0.39, 16.57], [-8.52, 4.67, 16.57], [-9.9, 6.78, 17.95], [-7.15, 6.78, 17.95], [-7.06, 2.64, 18.03], [-9.99, 2.64, 18.03], [-8.52, 0.07, 19.41], [-8.52, 4.21, 19.41], [-5.68, 6.49, 19.41], [-5.68, 2.36, 19.41], [-11.37, 4.54, 19.41], [-5.68, 0.53, 19.41], [-7.06, 2.64, 20.79], [-9.99, 2.64, 20.79], [-9.86, 6.8, 20.79], [-7.12, 6.73, 20.94], [-5.53, 4.41, 22.16], [-5.55, 0.16, 22.21], [-8.49, 2.39, 22.27], [-8.45, 6.49, 22.35], [-8.57, 0.4, 22.33], [-8.69, 4.64, 22.18], [-10.1, 6.64, 23.44], [-7.31, 6.53, 23.81], [-7.49, 2.75, 24.06], [-10.34, 2.47, 23.35], [-8.61, 0.38, 25.4], [-8.65, 4.18, 25.53], [-5.62, 6.55, 25.08], [-11.3, 2.33, 24.9], [-11.28, 4.42, 25.03], [-6.05, 0.55, 24.75], [-9.88, 2.31, 26.01], [-4.47, 7.49, 26.47], [-9.93, 4.03, 50.7], [-4.45, 4.02, 50.71], [-7.19, 4.03, 50.15], [-4.35, 1.95, 48.65], [-7.19, 1.85, 48.43], [-7.2, 6.21, 48.43], [-4.35, 6.1, 48.65], [-7.19, 4.03, 46.42], [-4.32, 4.04, 46.52], [-10.07, 4.01, 46.51], [-7.24, 6.09, 44.43], [-7.14, 1.96, 44.42], [-4.35, 6.1, 44.42], [-7.19, 4.03, 42.37], [-10.03, 4.04, 42.36], [-4.35, 4.01, 42.36], [-7.19, 8.17, 42.35], [-4.35, 6.1, 40.3], [-7.15, 1.95, 40.3], [-7.24, 6.1, 40.3], [-4.4, 4.03, 38.21], [-9.98, 4.02, 38.21], [-1.51, 4.03, 38.2], [-10.03, 1.95, 36.16], [-7.19, 6.08, 36.15], [-7.19, 1.97, 36.15], [-10.03, 6.1, 36.14], [-7.19, 8.17, 34.09], [-9.98, 4.03, 34.08], [-4.4, 4.02, 34.08], [-7.23, 1.97, 32.01], [-7.16, 6.07, 32.02], [-10.04, 6.08, 32.02], [-7.17, 8.17, 30.01], [-4.36, 3.88, 29.8], [-10.02, 4.0, 29.88], [-7.14, 4.01, 29.93], [-4.44, 0.84, 27.51], [-7.12, 6.12, 27.93], [-7.17, 1.89, 27.85], [-4.25, 8.17, 50.7], [-10.14, 8.16, 50.71], [-1.51, 8.17, 50.15], [-10.04, 6.1, 48.65], [-1.5, 5.99, 48.43], [-1.52, 2.07, 48.43], [-10.04, 1.96, 48.65], [-1.51, 8.17, 46.42], [-10.0, 8.19, 46.52], [-4.38, 8.15, 46.51], [-1.56, 1.95, 44.43], [-1.46, 6.1, 44.42], [-10.03, 1.95, 44.42], [-1.51, 8.17, 42.37], [-4.35, 8.18, 42.36], [-10.03, 8.15, 42.36], [-1.51, 4.02, 42.35], [-10.03, 1.95, 40.3], [-1.46, 6.09, 40.3], [-1.55, 1.96, 40.3], [-10.08, 8.17, 38.21], [-4.3, 8.16, 38.21], [-7.19, 8.17, 38.2], [-4.35, 6.09, 36.16], [-1.5, 1.94, 36.15], [-1.51, 6.11, 36.15], [-4.35, 1.96, 36.14], [-1.51, 4.03, 34.09], [-4.3, 8.17, 34.08], [-10.08, 8.16, 34.08], [-1.55, 6.06, 31.95], [-1.46, 1.99, 31.97], [-4.35, 1.99, 31.97], [-1.56, 4.02, 29.85], [-10.04, 8.35, 30.12], [-4.34, 7.97, 30.17], [-1.54, 8.22, 29.94], [-10.02, 6.33, 28.19], [-1.52, 1.91, 27.78], [-1.53, 6.2, 27.84]], "largest_force_eV_per_A": 0.017}, "notes_on_the_results": {"warnings": ["Pb₂ZrTiO₆'s bare levels, and so the dipole, are those of its partly filled plane, and may be far from a real surface's. So may the line-up, where the crystals hardly bond.", "Spin–orbit coupling may close or invert Sc₂Te₃'s gap, so its edges may be out by a few tenths of an eV.", "The joined cell has rearranged, moving an atom of O in Pb₂ZrTiO₆ by 2.9 Å, and another search could end elsewhere.", "Alone, the slab of Pb₂ZrTiO₆ has rearranged, moving an atom of O by 2.9 Å. Its bare levels are that slab's, and the work is measured against it.", "The method joins the film to the table's slab again only where under 0.5 J/m² of work is left, so this joined cell is the search's own, and may not be the lowest. A lower one would have a higher work, and could have another line-up and dipole.", "The comparison with measurements had each search's own bare slabs and joined cell, so it doesn't test a work that is found this way.", "The comparison with measurements had no search of the whole zone, and took every spin–orbit shift from r²SCAN, so it doesn't test how the edges of Pb₂ZrTiO₆ and Sc₂Te₃ are found here."]}, "run_times": ["structure search with the learned potential PET-MAD and D3 (220 atoms): 679 s on 16 vCPUs (Intel Xeon).", "r²SCAN+rVV10 potentials and edges of a bulk crystal in our DFT code, 2 runs (10 to 20 atoms): 7 to 26 s each on 16 vCPUs (AMD EPYC, Intel Xeon).", "HSE06 band edges of a bulk crystal in our DFT code (10 atoms): 39 s on 16 vCPUs (Intel Xeon).", "HSE06 band edges of a bulk crystal in our DFT code (20 atoms): 36 s on 60 vCPUs (AMD EPYC).", "r²SCAN+rVV10 relaxation of a slab in our DFT code, 3 runs (80 to 220 atoms): 132 to 1,647 s each on 16 vCPUs (Intel Xeon).", "r²SCAN+rVV10 single point of a slab in our DFT code, 3 runs (80 to 220 atoms): 101 to 790 s each on 16 vCPUs (Intel Xeon).", "r²SCAN+rVV10 single point of the table's slab in our DFT code (140 atoms): 161 s on 16 vCPUs (Intel Xeon).", "HSE06 band edges of Pb₂ZrTiO₆, at listed points and over the zone, in our DFT code (10 atoms): 21 s on 16 vCPUs (AMD EPYC).", "HSE06 band edges of Pb₂ZrTiO₆ over the zone, without and with spin–orbit coupling, each started from r²SCAN, in our DFT code (10 atoms): 351 s on 16 vCPUs (Intel Xeon).", "HSE06 band edges of Sc₂Te₃, at listed points and over the zone, in our DFT code (20 atoms): 26 s on 16 vCPUs (AMD EPYC).", "HSE06 band edges of Sc₂Te₃ over the zone, without and with spin–orbit coupling, each started from r²SCAN, in our DFT code (20 atoms): 594 s on 16 vCPUs (Intel Xeon)."]}